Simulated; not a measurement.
{"material": "amorphous Si₁₇As₁₁Te₇₂", "family": "chalcogenide glasses", "design": {"Ge": 0, "As": 11, "Sb": 0, "Si": 17, "Ga": 0, "chalcogens": {"Te": 100}}, "nominal_atomic_percent": {"Si": 17, "As": 11, "Te": 72.0}, "method": "One small cell of this glass, which a learned potential quenched from the melt. r²SCAN-D3 in the DFT code relaxed the atoms without spin, in a cell whose volume the potential had set, and HSE06 was run on the result. A gap lies between a cell's highest filled and lowest empty levels at Γ. The gap without tail states leaves about four orbitals per hundred atoms out of each band. The formation energy is from the elements' crystals, with no correction. The quench is many orders of magnitude faster than any real melt's, and the glass has no hydrogen or pores, so a deposited film may be denser or lighter. This composition may crystallise or unmix when it is really melted. In tests r²SCAN-D3 lowered the potential's resting cells by 20 to 75 meV/atom, so the potential's structures are approximate.", "check_against_measurements": "None of these values has been checked against measurements.", "atoms_in_the_cell": {"As": 10, "Si": 13, "Te": 58}, "shows_crystalline_order": false, "formation_energy_ev_per_atom": 0.077, "r2scan_gap_ev": 0.376, "r2scan_gap_without_tail_states_ev": 0.975, "hse06_gap_ev": 0.612, "hse06_gap_without_tail_states_ev": 1.325, "relaxation": {"converged": true, "steps": 17, "energy_change_ev": -2.101, "largest_force_left_ev_per_angstrom": 0.05}, "structure_from_the_learned_potential": {"cubic_cell_side_angstrom": 14.219, "positions_angstrom": {"As": [[4.671, 13.928, 13.441], [12.44, 13.42, 2.949], [3.974, 5.66, 10.435], [5.884, 11.275, 6.949], [6.851, 13.069, 8.392], [5.853, 4.433, 13.563], [3.592, 12.062, 7.557], [12.872, 5.728, 4.97], [4.929, 7.519, 1.806], [12.117, 1.656, 2.745]], "Si": [[14.092, 10.336, 12.461], [2.647, 12.772, 14.047], [13.035, 3.402, 5.56], [13.127, 13.298, 0.645], [11.551, 9.608, 1.069], [3.206, 6.788, 4.889], [5.445, 6.384, 12.205], [3.588, 13.288, 5.477], [10.685, 10.325, 3.121], [10.36, 8.599, 5.881], [13.338, 10.971, 0.353], [12.746, 12.679, 9.855], [0.364, 6.51, 6.468]], "Te": [[3.42, 11.212, 1.665], [2.446, 5.058, 6.588], [0.618, 7.914, 12.36], [5.116, 3.286, 10.257], [10.662, 13.816, 8.994], [12.944, 7.556, 1.475], [13.557, 7.139, 8.686], [11.352, 5.099, 1.401], [13.729, 0.379, 11.207], [0.018, 13.649, 6.256], [11.334, 6.683, 11.421], [7.068, 1.043, 2.446], [10.797, 6.179, 6.515], [0.797, 9.811, 1.824], [11.321, 3.377, 8.979], [5.477, 9.358, 9.748], [6.593, 6.005, 6.876], [8.363, 3.481, 12.702], [9.382, 6.636, 13.425], [3.302, 1.557, 5.412], [9.433, 9.482, 13.95], [6.955, 11.559, 10.555], [8.974, 2.737, 1.303], [1.418, 8.511, 5.354], [12.344, 9.907, 4.983], [6.138, 12.015, 0.263], [9.949, 12.715, 2.731], [2.603, 2.112, 11.233], [12.021, 10.556, 11.028], [7.828, 4.43, 9.603], [2.132, 4.705, 12.096], [13.838, 2.97, 7.916], [8.612, 2.386, 7.879], [6.544, 4.109, 4.856], [5.856, 12.566, 4.627], [0.251, 2.307, 3.799], [4.262, 8.147, 13.543], [1.593, 8.304, 9.766], [5.912, 1.976, 6.504], [12.384, 4.127, 11.706], [9.861, 12.19, 6.903], [1.107, 0.347, 0.683], [9.515, 9.658, 8.013], [7.572, 0.824, 11.748], [8.618, 13.178, 13.487], [2.021, 11.596, 11.875], [7.33, 7.629, 11.048], [4.602, 1.435, 1.244], [4.457, 13.997, 9.07], [5.408, 7.967, 5.281], [8.762, 8.896, 3.927], [13.576, 4.075, 0.093], [3.002, 5.87, 2.547], [11.641, 0.124, 13.095], [1.587, 12.333, 4.296], [10.881, 2.163, 5.036], [0.019, 11.63, 8.117], [6.831, 5.73, 1.421]]}}, "structure_relaxed_by_dft": {"cubic_cell_side_angstrom": 14.219, "positions_angstrom": {"As": [[4.818, 13.976, 13.605], [12.493, 13.365, 2.98], [3.872, 5.272, 10.761], [5.892, 11.343, 6.841], [6.765, 12.909, 8.695], [6.03, 4.181, 13.521], [3.593, 12.208, 7.323], [12.658, 5.786, 5.045], [5.066, 7.32, 1.925], [12.11, 1.608, 2.822]], "Si": [[0.16, 10.426, 12.357], [2.759, 12.801, 14.02], [12.749, 3.455, 5.632], [13.278, 13.184, 0.717], [11.597, 9.6, 0.782], [3.089, 6.864, 5.126], [5.478, 6.182, 12.29], [3.733, 13.437, 5.284], [10.693, 10.278, 2.815], [10.155, 8.755, 5.542], [13.56, 10.867, 0.278], [12.811, 12.627, 9.606], [0.134, 6.618, 6.546]], "Te": [[3.282, 11.165, 1.652], [2.198, 5.115, 6.755], [0.85, 7.995, 12.152], [5.211, 2.952, 10.676], [10.696, 13.708, 8.849], [12.874, 7.439, 1.043], [13.167, 7.588, 8.527], [11.242, 5.031, 1.7], [13.515, 0.386, 11.111], [0.243, 13.902, 6.23], [11.541, 6.495, 11.573], [7.132, 1.263, 2.605], [10.528, 6.417, 6.453], [0.854, 9.484, 1.804], [11.055, 3.874, 8.99], [5.127, 9.022, 9.548], [6.516, 6.367, 7.132], [8.548, 3.607, 12.66], [9.257, 6.682, 13.274], [3.491, 1.736, 5.384], [9.553, 9.548, 13.518], [6.372, 11.219, 10.655], [9.258, 2.534, 1.046], [1.328, 8.611, 5.558], [12.237, 9.91, 4.759], [6.222, 11.908, 0.285], [9.982, 12.715, 2.549], [2.827, 1.852, 11.759], [12.272, 10.603, 10.96], [7.882, 4.662, 9.666], [2.688, 4.429, 12.983], [13.465, 2.866, 7.98], [8.775, 2.318, 8.347], [6.947, 4.373, 5.236], [6.015, 12.611, 4.51], [0.158, 2.492, 3.93], [4.044, 7.689, 13.734], [1.489, 8.348, 9.515], [5.925, 2.218, 6.633], [12.342, 3.899, 12.047], [9.845, 12.468, 6.575], [1.153, 0.381, 0.585], [9.179, 9.945, 7.559], [7.853, 0.458, 11.243], [8.497, 13.107, 13.348], [2.22, 11.803, 11.753], [7.221, 7.612, 11.121], [4.658, 1.369, 1.547], [4.459, 14.184, 8.827], [5.24, 8.169, 5.403], [8.719, 8.854, 3.428], [13.411, 3.946, 0.445], [3.081, 5.837, 2.823], [11.743, 0.012, 13.162], [1.613, 12.61, 4.131], [10.687, 2.082, 5.012], [0.157, 11.696, 7.954], [6.943, 5.582, 1.442]]}}, "run_times": ["a learned potential's quench at 0.5 K/ps in LAMMPS, 4 melts to a run, 4 runs (400 atoms): 6,670 to 6,887 s each on 4 vCPUs (AMD EPYC).", "a learned potential's quench of 6 small cells in LAMMPS (79 atoms): 277 s on 4 vCPUs (AMD EPYC).", "r²SCAN-D3 relaxation, 6 runs (77 to 81 atoms): 116 to 287 s each on 16 vCPUs (AMD EPYC).", "r²SCAN-D3 single point, 6 runs (77 to 81 atoms): 11 to 19 s each on 16 vCPUs (AMD EPYC).", "HSE06 single point, 6 runs (77 to 81 atoms): 26 to 45 s each on 16 vCPUs (AMD EPYC, Intel Xeon)."]}